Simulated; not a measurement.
{"material": "Cmc2₁ Si₂N₂O(110) on P2₁2₁2₁ Ag₂GeO₃(010)", "family": "junctions of semiconductors and insulators", "design": {"substrate": "Ag2GeO3", "film": "Si2N2O", "fit": 1}, "method": "One abrupt interface between two stoichiometric slabs in vacuum, at 0 K, with the film strained to the substrate. Indices are on the axes of each space group's standard setting. Each crystal was relaxed beforehand in r²SCAN+rVV10 in VASP. The learned potential PET-MAD ranked its faces and endings, and with D3 chose the arrangement, and but for magnetic metals and some other magnets set the film's thinning and inner displacements and each slab's far face, which DFT holds as they are. r²SCAN+rVV10 in our DFT code (PAW, 480 eV, dipole correction) relaxed up to 6 Å on each side of the interface, and the same atoms of each slab alone, for up to three pairs of endings. The values are those of the pair with the highest work of separation less the cost of its two cuts, which is the potential's less what the bare slabs gain in DFT. Band edges are those of the unstrained bulk crystals in HSE06, plus any spin–orbit shift from r²SCAN in VASP, lined up by the atoms' potentials in each slab's middle, and followed to the interface along any field there.", "check_against_measurements": {"summary": "The valence offsets were compared with published measurements on 103 pairs, whatever face was measured, and the conduction offsets on 40, many of them derived from measured gaps. They were 0.91 and 0.93 eV off (root mean square). Half of the valence offsets were within 0.38 eV, but 19 missed by over 1 eV, and the worst by 3.9 eV. Sorted afterwards, those with a face that is said to be made neutral by a partly filled plane, or with a warning of a field, did no better than predicting no change, and those with a gap of over 6 eV were about 1.2 eV off. The work and the dipole are unchecked. About a fifth of the library was added after this comparison: most of its magnets, ordered alloys and semimetals, every crystal of over 24 atoms, and those with Pr, Nd or a noble gas.", "properties": {"valence offset": {"bar": "missed, with a mean error in a change of 0.92 eV, against a bar of 0.35 and 1.76 for predicting no change", "least_change_taken_as_resolved": "0.95 eV"}, "conduction offset": {"bar": "missed, with a mean error in a change of 0.70 eV, against a bar of 0.35 and 1.42 for predicting no change", "least_change_taken_as_resolved": "0.95 eV"}}}, "warnings": ["Nothing tests how far the two crystals would react in time, or whether this interface could be grown. Other faces, endings or oxygen contents can give very different values."], "caution": "Some of these results are doubtful; see the notes after them.", "substrate": {"formula": "Ag2GeO3", "space_group": "P2_12_12_1", "lattice_lengths_A": [4.652, 6.931, 10.489], "face": "(010)", "cells_in_the_ending": 1, "outer_planes_before_relaxing": "GeO₂, Ag₂O at 0.4 Å, Ag₂GeO at 2.0 Å, O₂ at 2.3 Å", "on_the_relaxed_bare_face": "each element's outermost atom lies at a depth of 0.0 Å for O, 0.4 Å for Ag and 0.5 Å for Ge", "hse06_gap_eV": 1.24, "r2scan_rvv10_gap_without_spin_orbit_coupling_eV": 0.4, "spin_orbit_coupling_included": true, "bare_ionisation_energy_eV": 6.34, "bare_electron_affinity_eV": 5.1}, "film": {"formula": "Si2N2O", "space_group": "Cmc2_1", "lattice_lengths_A": [8.874, 5.489, 4.849], "face": "(110)", "cells_in_the_ending": 1, "outer_planes_before_relaxing": "SiN, O at 0.6 Å, N at 1.2 Å, Si₂ at 1.6 Å", "on_the_relaxed_bare_face": "each element's outermost atom lies at a depth of 0.0 Å for N, 0.4 Å for Si and 0.5 Å for O", "note": "The lattice lengths are the unstrained crystal's, and the bare levels the strained film's.", "hse06_gap_eV": 6.65, "r2scan_rvv10_gap_without_spin_orbit_coupling_eV": 5.54, "spin_orbit_coupling_included": false, "bare_ionisation_energy_eV": 7.77, "bare_electron_affinity_eV": 1.12}, "fit": "2 cells of Si₂N₂O(110) on 1 of Ag₂GeO₃(010), with [001] along [100], in 48.8 Å² and 164 atoms; the film is strained by +0.5% and −4.1% in the plane and +0.4% along its normal", "values": {"valence_offset_eV": -0.78, "conduction_offset_eV": 4.64, "work_of_separation_J_per_m2": 3.09, "shortest_distance_across_A": 1.63, "interface_dipole_eV": 0.65, "alignment": "straddling (type I), with the lower conduction edge in Ag₂GeO₃ and the higher valence edge in Ag₂GeO₃"}, "standard_errors": {}, "definitions": {"valence_offset_eV": "The film's valence edge less the substrate's.", "conduction_offset_eV": "The film's conduction edge less the substrate's.", "work_of_separation_J_per_m2": "The energy to part the interface into two relaxed slabs, with the film still strained.", "shortest_distance_across_A": "The shortest distance between an atom of the substrate and one of the film.", "interface_dipole_eV": "How far joining raises the film's levels against the substrate's, from where a common vacuum level puts them."}, "search": ["the learned potential PET-MAD, with D3's dispersion, relaxed 64 placings of 2 pairs of endings, and has a work of separation of 3.09 J/m² for this one", "Ag₂GeO₃ ends, before relaxing and in one cell of its face, in GeO₂, Ag₂O at 0.4 Å, Ag₂GeO at 2.0 Å, O₂ at 2.3 Å", "Si₂N₂O ends, before relaxing and in one cell of its face, in SiN, O at 0.6 Å, N at 1.2 Å, Si₂ at 1.6 Å"], "other_endings": ["in the same DFT with Ag₂GeO₃ ending in AgO, AgGeO at 1.7 Å, O at 1.9 Å (the cut goes through a plane of Ag₂GeO₂, and leaves it partly filled, with AgO), which ranks 1.49 J/m² behind: valence offset −1.57 eV, conduction offset +3.84 eV, dipole −0.54 eV and work of separation 1.57 J/m², with a bare ionisation energy of 6.73 eV for Ag₂GeO₃ and Si–O nearest across (its joined cell's furthest atom, of Ag, moved 1.63 Å; less sure, for a rearranged joined cell)"], "bonding": "shortest distance across 1.63 Å (Si–O, the film's atom first); contacts within 1.17 times their covalent radii and 0.7 Å of both atoms' shortest: Si–O 4.1 per nm² at 1.63–1.64 Å, N–Ge 2.0 per nm² at 1.82 Å, N–Ag 4.1 per nm² at 2.23–2.31 Å", "structure": {"cell_A": [[4.652, 0.0, 0.0], [0.0, 10.489, 0.0], [0.0, 0.0, 56.0]], "symbols": "O O Ge Ag Ag O O Ag Ag Ge O O O O Ge Ag Ag O O Ag Ag Ge O O O O Ge Ag Ag O O Ag Ag Ge O O O O Ge Ag Ag O O Ag Ag Ge O O O O Ge Ag Ag O O Ag Ag Ge O O O O Ge Ag Ag O O Ag Ag Ge O O O O Ge Ag Ag O O Ag Ag Ge O O N Si O N Si Si N O Si N N Si O N Si Si N O Si N N Si O N Si Si N O Si N N Si O N Si Si N O Si N N Si O N Si Si N O Si N N Si O N Si Si N O Si N N Si O N Si Si N O Si N N Si O N Si Si N O Si N", "substrate_atoms": 84, "positions_from_the_learned_potential_A": [[1.61, 6.22, 7.19], [1.63, 3.17, 7.24], [2.19, 4.72, 7.7], [2.8, 1.4, 7.55], [2.66, 8.11, 7.62], [3.82, 10.03, 7.79], [3.38, 4.7, 8.95], [0.12, 2.85, 9.1], [4.41, 6.55, 9.19], [0.04, 9.82, 9.27], [0.91, 8.33, 9.41], [1.2, 0.67, 9.58], [3.56, 9.87, 10.66], [3.23, 2.21, 10.85], [2.39, 0.69, 10.93], [1.97, 3.94, 10.99], [2.28, 7.65, 11.08], [0.73, 5.64, 11.27], [1.64, 0.41, 12.46], [0.09, 2.37, 12.58], [0.42, 9.17, 12.73], [4.55, 5.92, 12.75], [3.72, 7.46, 12.82], [3.37, 4.61, 13.04], [1.04, 5.88, 14.13], [1.4, 3.03, 14.34], [2.22, 4.57, 14.41], [2.75, 1.32, 14.43], [2.41, 8.12, 14.58], [3.96, 10.08, 14.7], [3.01, 4.83, 15.92], [4.56, 2.88, 16.05], [4.23, 6.56, 16.19], [0.11, 9.82, 16.21], [0.93, 8.27, 16.29], [1.29, 0.64, 16.5], [3.61, 9.85, 17.59], [3.25, 2.22, 17.8], [2.43, 0.67, 17.88], [1.9, 3.93, 17.9], [2.24, 7.61, 18.04], [0.69, 5.66, 18.17], [1.64, 0.41, 19.39], [0.09, 2.37, 19.52], [0.42, 9.17, 19.66], [4.55, 5.92, 19.68], [3.72, 7.46, 19.75], [3.37, 4.61, 19.97], [1.04, 5.88, 21.06], [1.4, 3.03, 21.27], [2.22, 4.57, 21.34], [2.75, 1.32, 21.36], [2.41, 8.12, 21.51], [3.96, 10.08, 21.63], [3.01, 4.83, 22.86], [4.56, 2.88, 22.98], [4.23, 6.56, 23.13], [0.11, 9.82, 23.15], [0.93, 8.27, 23.22], [1.29, 0.64, 23.43], [3.61, 9.85, 24.52], [3.25, 2.22, 24.73], [2.43, 0.67, 24.81], [1.9, 3.93, 24.83], [2.24, 7.61, 24.97], [0.69, 5.66, 25.1], [1.62, 0.41, 26.31], [0.11, 2.45, 26.47], [0.36, 9.2, 26.65], [4.6, 5.94, 26.63], [3.72, 7.44, 26.62], [3.53, 4.62, 27.16], [1.17, 5.95, 27.92], [1.53, 2.97, 28.15], [2.17, 4.53, 28.3], [2.94, 0.83, 27.97], [2.5, 8.15, 28.4], [0.03, 0.9, 29.21], [2.51, 4.96, 29.98], [0.2, 2.86, 30.22], [0.37, 6.62, 30.39], [0.51, 9.94, 30.0], [0.26, 8.44, 29.16], [2.28, 10.0, 30.24], [2.27, 8.81, 48.81], [0.77, 8.44, 48.39], [0.17, 6.96, 48.27], [4.55, 9.6, 47.57], [2.87, 9.4, 47.36], [0.58, 5.86, 47.11], [2.24, 0.44, 46.83], [2.61, 8.33, 46.13], [2.9, 6.79, 45.68], [4.56, 6.42, 45.63], [2.24, 6.54, 44.12], [0.58, 6.18, 44.07], [0.27, 9.91, 43.57], [4.56, 7.29, 42.94], [2.9, 7.07, 42.63], [0.58, 8.78, 42.44], [2.23, 8.57, 42.13], [2.6, 5.94, 41.5], [2.9, 9.68, 41.0], [4.56, 9.31, 40.95], [2.23, 9.45, 39.44], [0.58, 9.08, 39.39], [0.27, 7.57, 38.88], [4.56, 10.19, 38.26], [2.9, 9.97, 37.94], [0.58, 6.44, 37.75], [2.23, 6.23, 37.45], [2.6, 8.85, 36.82], [2.9, 7.33, 36.31], [4.56, 6.95, 36.26], [2.23, 7.06, 34.76], [0.58, 6.68, 34.71], [0.28, 10.44, 34.29], [4.55, 7.79, 33.58], [2.89, 7.58, 33.27], [0.56, 9.32, 33.15], [2.21, 9.09, 32.85], [2.57, 6.48, 32.1], [2.87, 10.22, 31.75], [4.52, 9.9, 31.71], [2.27, 3.57, 48.81], [0.77, 3.19, 48.39], [0.17, 1.72, 48.27], [4.55, 4.36, 47.57], [2.87, 4.15, 47.36], [0.58, 0.61, 47.11], [2.24, 5.68, 46.83], [2.61, 3.08, 46.13], [2.9, 1.55, 45.68], [4.56, 1.18, 45.63], [2.24, 1.3, 44.12], [0.58, 0.94, 44.07], [0.27, 4.67, 43.57], [4.56, 2.05, 42.94], [2.9, 1.83, 42.63], [0.58, 3.54, 42.44], [2.23, 3.32, 42.13], [2.6, 0.7, 41.5], [2.9, 4.43, 41.0], [4.56, 4.06, 40.95], [2.23, 4.21, 39.44], [0.58, 3.84, 39.39], [0.27, 2.33, 38.88], [4.56, 4.95, 38.26], [2.9, 4.73, 37.94], [0.58, 1.2, 37.75], [2.23, 0.98, 37.45], [2.6, 3.6, 36.82], [2.91, 2.09, 36.31], [4.56, 1.74, 36.26], [2.23, 1.9, 34.75], [0.58, 1.5, 34.7], [0.31, 5.17, 34.22], [4.57, 2.58, 33.53], [2.9, 2.4, 33.25], [0.59, 4.1, 33.0], [2.24, 3.87, 32.67], [2.5, 1.25, 32.18], [2.96, 4.96, 31.54], [4.61, 4.66, 31.53]], "relaxed_positions_A": [[1.61, 6.22, 7.19], [1.63, 3.17, 7.24], [2.19, 4.72, 7.7], [2.8, 1.4, 7.55], [2.66, 8.11, 7.62], [3.82, 10.03, 7.79], [3.38, 4.7, 8.95], [0.12, 2.85, 9.1], [4.41, 6.55, 9.19], [0.04, 9.82, 9.27], [0.91, 8.33, 9.41], [1.2, 0.67, 9.58], [3.56, 9.87, 10.66], [3.23, 2.21, 10.85], [2.39, 0.69, 10.93], [1.97, 3.94, 10.99], [2.28, 7.65, 11.08], [0.73, 5.64, 11.27], [1.64, 0.41, 12.46], [0.09, 2.37, 12.58], [0.42, 9.17, 12.73], [4.55, 5.92, 12.75], [3.72, 7.46, 12.82], [3.37, 4.61, 13.04], [1.04, 5.88, 14.13], [1.4, 3.03, 14.34], [2.22, 4.57, 14.41], [2.75, 1.32, 14.43], [2.41, 8.12, 14.58], [3.96, 10.08, 14.7], [3.01, 4.83, 15.92], [4.56, 2.88, 16.05], [4.23, 6.56, 16.19], [0.11, 9.82, 16.21], [0.93, 8.27, 16.29], [1.29, 0.64, 16.5], [3.61, 9.85, 17.59], [3.25, 2.22, 17.8], [2.43, 0.67, 17.88], [1.9, 3.93, 17.9], [2.24, 7.61, 18.04], [0.69, 5.66, 18.17], [1.64, 0.41, 19.39], [0.09, 2.37, 19.52], [0.42, 9.17, 19.66], [4.55, 5.92, 19.68], [3.72, 7.46, 19.75], [3.37, 4.61, 19.97], [1.04, 5.88, 21.06], [1.4, 3.03, 21.27], [2.22, 4.57, 21.34], [2.75, 1.32, 21.36], [2.41, 8.12, 21.51], [3.96, 10.08, 21.63], [3.01, 4.83, 22.86], [4.56, 2.88, 22.98], [4.23, 6.56, 23.13], [0.11, 9.82, 23.15], [0.93, 8.27, 23.22], [1.29, 0.64, 23.43], [3.61, 9.85, 24.52], [3.25, 2.22, 24.73], [2.43, 0.67, 24.81], [1.9, 3.93, 24.83], [2.24, 7.61, 24.97], [0.69, 5.66, 25.1], [1.6, 0.42, 26.3], [0.11, 2.44, 26.48], [0.38, 9.19, 26.68], [4.6, 5.94, 26.64], [3.73, 7.44, 26.61], [3.56, 4.61, 27.18], [1.2, 5.96, 27.9], [1.54, 2.97, 28.14], [2.19, 4.54, 28.3], [2.93, 0.83, 27.98], [2.54, 8.12, 28.44], [0.05, 0.89, 29.18], [2.48, 4.99, 29.97], [0.17, 2.86, 30.18], [0.39, 6.59, 30.37], [0.51, 9.94, 30.0], [0.27, 8.44, 29.15], [2.29, 10.0, 30.23], [2.26, 8.82, 48.81], [0.76, 8.44, 48.4], [0.16, 6.97, 48.27], [4.54, 9.61, 47.57], [2.86, 9.4, 47.37], [0.57, 5.86, 47.11], [2.23, 0.45, 46.83], [2.6, 8.33, 46.13], [2.89, 6.8, 45.69], [4.55, 6.43, 45.63], [2.23, 6.55, 44.13], [0.57, 6.19, 44.07], [0.26, 9.92, 43.57], [4.55, 7.3, 42.95], [2.89, 7.08, 42.64], [0.57, 8.79, 42.45], [2.22, 8.57, 42.14], [2.59, 5.95, 41.51], [2.89, 9.68, 41.0], [4.55, 9.31, 40.95], [2.22, 9.46, 39.44], [0.57, 9.09, 39.39], [0.26, 7.58, 38.89], [4.55, 10.2, 38.26], [2.89, 9.98, 37.95], [0.57, 6.45, 37.76], [2.22, 6.23, 37.45], [2.59, 8.85, 36.82], [2.89, 7.34, 36.32], [4.55, 6.95, 36.26], [2.23, 7.06, 34.76], [0.57, 6.68, 34.71], [0.27, 10.44, 34.3], [4.55, 7.79, 33.57], [2.89, 7.58, 33.26], [0.56, 9.32, 33.15], [2.21, 9.09, 32.84], [2.57, 6.48, 32.09], [2.87, 10.23, 31.74], [4.52, 9.9, 31.7], [2.26, 3.57, 48.81], [0.76, 3.2, 48.4], [0.16, 1.72, 48.27], [4.54, 4.37, 47.57], [2.86, 4.16, 47.37], [0.57, 0.62, 47.11], [2.23, 5.69, 46.83], [2.6, 3.09, 46.13], [2.89, 1.55, 45.69], [4.55, 1.18, 45.63], [2.23, 1.3, 44.13], [0.57, 0.94, 44.07], [0.26, 4.67, 43.57], [4.55, 2.05, 42.95], [2.89, 1.83, 42.64], [0.57, 3.55, 42.45], [2.22, 3.33, 42.14], [2.59, 0.7, 41.51], [2.89, 4.44, 41.0], [4.55, 4.07, 40.95], [2.22, 4.21, 39.44], [0.57, 3.85, 39.39], [0.26, 2.33, 38.89], [4.55, 4.95, 38.26], [2.89, 4.74, 37.95], [0.57, 1.2, 37.76], [2.22, 0.99, 37.45], [2.59, 3.61, 36.82], [2.9, 2.1, 36.32], [4.55, 1.74, 36.26], [2.22, 1.9, 34.75], [0.57, 1.5, 34.7], [0.3, 5.17, 34.2], [4.56, 2.58, 33.52], [2.89, 2.4, 33.25], [0.58, 4.1, 33.0], [2.24, 3.87, 32.67], [2.49, 1.25, 32.16], [2.95, 4.96, 31.54], [4.59, 4.64, 31.51]], "largest_force_eV_per_A": 0.045}, "notes_on_the_results": {"warnings": ["The joined cell has rearranged, moving an atom of O in Ag₂GeO₃ by 1.6 Å, and another search could end elsewhere."]}, "run_times": ["structure search with the learned potential PET-MAD and D3 (164 atoms): 490 s on 16 vCPUs (AMD EPYC).", "r²SCAN+rVV10 potentials and edges of a bulk crystal in our DFT code, 2 runs (10 to 24 atoms): 10 to 12 s each on 16 vCPUs (AMD EPYC).", "HSE06 band edges of a bulk crystal in our DFT code (24 atoms): 21 s on 60 vCPUs (AMD EPYC).", "HSE06 band edges of a bulk crystal in our DFT code (10 atoms): 7 s on 16 vCPUs (AMD EPYC).", "r²SCAN+rVV10 relaxation of a slab in our DFT code, 5 runs (80 to 164 atoms): 65 to 480 s each on 16 vCPUs (AMD EPYC, Intel Xeon).", "r²SCAN+rVV10 single point of a slab in our DFT code, 5 runs (80 to 164 atoms): 27 to 305 s each on 16 vCPUs (AMD EPYC, Intel Xeon)."]}